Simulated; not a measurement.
{"material": "P-3m1 GeSb₄Te₇(0001) on R-3m BaTiF₆(11-20)", "family": "junctions of semiconductors and insulators", "design": {"substrate": "BaTiF6", "film": "GeSb4Te7", "fit": 1}, "method": "Our DFT code. r²SCAN+rVV10 with PAW at 480 eV and a dipole correction, on two stoichiometric slabs that meet at one interface, in vacuum. A metal's slab is about 12 Å thick, and another's about 18 to 22 Å, or less in the densest crystals. The learned potential PET-MAD, with D3, thins the strained film, relaxes each slab's far face, and searches the placings of a few stored endings. It moves a magnetic metal, and some other magnets, only as a whole, and those thin as a usual metal does. For up to three pairs of endings, DFT then relaxes up to 6 Å on each side of the interface, with the rest of the film rigid, and the same atoms of each slab alone. The values are those of the pair with the highest work of separation less the cost of its two cuts, which is the potential's less what the bare slabs gain in DFT. Band edges are the unstrained bulk crystals' in HSE06, plus spin–orbit shifts from r²SCAN in VASP where an element is as heavy as Cu (in a magnet, only with Se, Br, Te or I). They are lined up by the atoms' potentials in each slab's middle, and followed to the interface along any field there. Where a metal's carriers enter r²SCAN's own bands, they are read just behind the relaxed atoms. The crystals were relaxed once beforehand in VASP's r²SCAN+rVV10, and PET-MAD ranked their faces.", "check_against_measurements": {"summary": "The valence offsets were compared with published measurements on 103 pairs, whatever face was measured, and the conduction offsets on 40, many of them derived from measured gaps. They were 0.91 and 0.93 eV off (root mean square). Half of the valence offsets were within 0.38 eV, but 19 missed by over 1 eV, and the worst by 3.9 eV. Sorted afterwards, those with a face that is said to be made neutral by a partly filled plane, or with a warning of a field, did no better than predicting no change, and those with a gap of over 6 eV were about 1.2 eV off. The work and the dipole are unchecked. About a fifth of the library was added after this comparison: most of its magnets, ordered alloys and semimetals, every crystal of over 24 atoms, and those with Pr, Nd or a noble gas.", "properties": {"valence offset": {"bar": "missed, with a mean error in a change of 0.92 eV, against a bar of 0.35 and 1.76 for predicting no change", "least_change_taken_as_resolved": "0.95 eV"}, "conduction offset": {"bar": "missed, with a mean error in a change of 0.70 eV, against a bar of 0.35 and 1.42 for predicting no change", "least_change_taken_as_resolved": "0.95 eV"}}}, "no_result": "The band edges of bulk GeSb₄Te₇ couldn't be calculated, so no DFT was run on the interface. The electrons did not reach self-consistency.", "run_times": ["r²SCAN+rVV10 potentials and edges of a bulk crystal in our DFT code, 2 runs (8 to 12 atoms): 5 to 17 s each on 16 vCPUs (AMD EPYC).", "HSE06 band edges of a bulk crystal in our DFT code, 2 runs (8 to 12 atoms): 7 to 36 s each on 16 vCPUs (AMD EPYC).", "structure search with the learned potential PET-MAD and D3 (192 atoms): 454 s on 16 vCPUs (AMD EPYC)."]}